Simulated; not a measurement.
{"property": "hyperfine couplings of a paramagnetic defect, as ESR and ENDOR would see them", "host": "zinc-blende GaAs", "formula": "GaAs", "defect": "Cu on a site of Ga", "symbol": "Cu_Ga", "charge": 0, "spin_S": "1", "method": "HSE06 in the plane-wave PAW program VASP 6.6.1 (a patched build), in a supercell at a fixed spin. The starting structure and the spin came from an earlier search over sites, shapes and spins, in r²SCAN and HSE06 in our DFT code.", "no_result": "Its calculation didn't finish. So it has no couplings here, which says nothing of the real defect's.", "run_times": ["an HSE06 relaxation and hyperfine couplings in VASP, with no result as it passed its time limit: 60,004 s on 32 vCPUs (AMD EPYC)."]}